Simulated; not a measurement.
{"reaction": "RuCl4 + SiF2 → Ru(SiClF2)Cl3", "what": "Insertion in the gas: SiF2 inserts into the Ru–Cl bond.", "about": "One reaction of two uncharged molecules in the gas. The first is a precursor for atomic layer or chemical vapour deposition, a fragment of one or the product of its earlier exchanges, and the other a co-reactant, etchant, by-product or radical that it may meet. Such reactions run where doses overlap, and are only analogues of those on a surface. The reaction was listed by rule, so the same pair may react faster in another way, and its molecules may never have been made. Each is taken as a monomer, though some, such as BH3 and many of Al's, dimerise. Formulas show which atoms are joined, and no multiple bonds.", "method": {"program": "PySCF 2.15.1, in Gaussian basis sets with density fitting. Elements beyond Kr have scalar-relativistic core potentials, and lighter ones no relativity.", "search": "The learned potential OrbMol-v2 searched each molecule's shapes, conformers and spins. It sought the path from random guesses with the bonds half made, and by drawing the free molecules together, and followed each saddle down on both sides. Isomers of one complex are taken to interconvert freely.", "structures": "The lowest few forms of each molecule and the lowest path's saddles were relaxed in ωB97X-D3(BJ), in def2-TZVP with def2-SVP on C and H. So were that path's intermediates, and the reactants' complex and the deepest one where the potential binds them by over 34 kJ/mol, in one whole spin. That functional also gave the harmonic vibrations (by finite differences), the dipoles, the Mayer bond orders and the Hirshfeld charges, whose free atoms are spherical, spin-restricted Hartree–Fock ones.", "energies": "Single points on those structures in def2-TZVPD, with no counterpoise correction. ωB97M-V is the main method, and each molecule has the spin that is lowest in it. Open shells are unrestricted, and so is a singlet saddle, pair's complex or molecule with a partly filled d shell, where ωB97X-D3(BJ) finds that lower. Those states were tested for stability only in that functional, from which the others start. The d⁰ molecules of Cr, Ru and Os were tested too, unless a doubt says otherwise, but are taken as open shells only where all four functionals prefer that by 8 kJ/mol or more, since exact exchange favours it. Other singlet molecules are restricted and untested. r²SCAN has no exact exchange, and usually puts barriers too low. Spin–orbit coupling is left out, but for the levels of free O, OH and halogen atoms, which are from separate first-order PBE0 runs in our DFT code.", "CCSD(T)": "On restricted Hartree–Fock orbitals with a frozen core, in def2-TZVPP, plus MP2's change on going to def2-QZVPP. It isn't extrapolated to a complete basis. Transition metals' outer s and p shells, and the d shells of Ga to Br and In to I, are correlated in these valence bases with no counterpoise correction, which overbinds their saddles and complexes (by up to 26 kJ/mol, or 39%, in a few tests in MP2).", "thermal_terms": "Ideal gases at 1 bar, of rigid rotors with unscaled harmonic vibrations, each in one conformer. The entropy of modes under about 100 cm⁻¹ is damped by Grimme's formula. All the methods share these terms."}, "known_errors": ["Against measurements on small molecules, ωB97M-V missed three of our five marks. Its reaction enthalpies are off by 7 kJ/mol on average (8%) in 27 cases with no transition metal, which passed, and by 20 (24%) in 14 with one, which missed. Its 16 rates of abstraction are off threefold on average, which passed. Its 12 other rates are off twentyfold, and their changes between like cases by 106%, which missed. The worst are its only two of transition metals: Ti(NMe2)4 with NH3 is ten million times too slow, for no known reason, and Fe(CO)4 with H2, which changes spin, 20,000 times too fast. Its 20 activation energies are off by 7 kJ/mol (42%), which missed. In that order CCSD(T), which lacks that Ti case, is off by 6%, 16%, elevenfold, eightfold and 21%. Four more cases have no calculated rate. Nearly all the rates are of silanes and germanes, and none is of Mo, W, Ru, Rh or Ir, nor of an exchange between centres, a silylation, an addition to an oxo or a transfer of O.", "In 47 random cases with a rate, most of them small, a separate search from other random starts gave one over ten times higher in 1 (2%), by 300,000 times, and over ten times lower in 2.", "DFT refines only the potential's lowest saddle for a stage, unless that fails. "], "molecules": {"RuCl4": {"spin": "singlet", "other_spins_over_it_kJ_mol": {"quintet": {"ωB97M-V": 25.2, "PW6B95-D3(BJ)": 20.9, "PBE0-D3(BJ)": 6.1, "r²SCAN-D4": -11.8}, "triplet": {"ωB97M-V": 33.0, "PW6B95-D3(BJ)": 28.4, "PBE0-D3(BJ)": 22.0, "r²SCAN-D4": 18.0}}, "reacting_bonds": ["Ru–Cl 2.16 Å, order 1.10"], "charges_e": ["Ru +0.51"], "dipole_D": 0.01, "symmetry_number": 12}, "SiF2": {"spin": "singlet", "dipole_D": 1.09, "symmetry_number": 2}, "Ru(SiClF2)Cl3": {"spin": "singlet", "other_spins_over_it_kJ_mol": {"triplet": {"ωB97M-V": 2.9, "PW6B95-D3(BJ)": 4.0, "PBE0-D3(BJ)": 0.0, "r²SCAN-D4": -0.1}}, "reacting_bonds": ["Ru–Si 2.25 Å, order 1.07", "Si–Cl 2.02 Å, order 1.21"], "charges_e": ["Ru +0.37", "Si +0.34"], "dipole_D": 2.0, "symmetry_number": 1}}, "the_parted_bond_in_the_product": "Ru–Cl 3.55 Å, order 0.05", "reaction_enthalpy_at_298_K_kJ_mol": {"ωB97M-V": -265.7, "PW6B95-D3(BJ)": -268.0, "PBE0-D3(BJ)": -283.2, "r²SCAN-D4": -287.1, "CCSD(T)": -289.1, "range": "23.4 kJ/mol, 8% of their mean size", "signs": "agree"}, "of_which_zero_point_kJ_mol": 9.3, "reaction_entropy_at_298_K_J_mol_K": -165.1, "ωB97M-V_reaction_free_energy_at_1_bar_kJ_mol": {"100 °C": -203.7, "200 °C": -186.7, "300 °C": -169.9, "400 °C": -153.2}, "paths": [{"whole_spin": "singlet", "tries": 192, "path": "The lowest found, which DFT didn't confirm whole, so it has no rate. A lower one may exist.", "stages": [{"no_saddle_in_DFT": "The potential has one between the reactants' complex and the product. DFT converged one from it, but its descents didn't reach those minima.", "electronic_energy_of_the_potentials_saddle_over_the_free_reactants_kJ_mol": {"ωB97M-V": -9.7, "PW6B95-D3(BJ)": -15.6, "PBE0-D3(BJ)": -17.9, "r²SCAN-D4": -17.0, "range": "8.2 kJ/mol, 54% of their mean size", "signs": "agree"}}]}], "doubts": ["Some of these results are doubtful; see the notes after them."], "notes_on_the_results": {"doubts": ["RuCl4 is lower as a quintet in r²SCAN-D4 (12 kJ/mol), but every method's values are for the singlet."]}, "run_times": ["search over shapes, conformers and spins, with the learned potential OrbMol-v2, 3 runs (3 to 8 atoms): 10 to 47 s each on 4 vCPUs (AMD EPYC).", "ωB97X-D3(BJ) relaxations and vibrations, and single points in four functionals, in PySCF, 2 runs (5 to 8 atoms): 3,400 to 9,966 s each on 16 vCPUs (AMD EPYC).", "ωB97X-D3(BJ) relaxations and vibrations, and single points in four functionals, in PySCF (3 atoms): 40 s on 4 vCPUs (AMD EPYC).", "search for a reaction's path, with the learned potential OrbMol-v2, 2 runs (8 atoms): 122 to 181 s each on 16 vCPUs (AMD EPYC).", "ωB97X-D3(BJ) saddle search and vibrations, and single points in four functionals, in PySCF (8 atoms): 13,580 s on 8 vCPUs (Intel Xeon).", "CCSD(T) in a triple-zeta basis, and MP2 in that and a quadruple-zeta one, in PySCF (5 atoms): 392 s on 8 vCPUs (AMD EPYC).", "CCSD(T) in a triple-zeta basis, and MP2 in that and a quadruple-zeta one, in PySCF (3 atoms): 43 s on 4 vCPUs (AMD EPYC).", "CCSD(T) in a triple-zeta basis, and MP2 in that and a quadruple-zeta one, in PySCF (8 atoms): 2,272 s on 16 vCPUs (Intel Xeon)."]}